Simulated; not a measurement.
{"reaction": "WF6 + GeH3 → WF5 + GeH3F", "what": "Abstraction in the gas: GeH3 takes F from W.", "about": "One reaction of two uncharged molecules in the gas. The first is a precursor for atomic layer or chemical vapour deposition, a fragment of one or the product of its earlier exchanges, and the other a co-reactant, etchant, by-product or radical that it may meet. Such reactions run where doses overlap, and are only analogues of those on a surface. The reaction was listed by rule, so the same pair may react faster in another way, and its molecules may never have been made. Each is taken as a monomer, though some, such as BH3 and many of Al's, dimerise. Formulas show which atoms are joined, and no multiple bonds.", "method": {"program": "PySCF 2.15.1, in Gaussian basis sets with density fitting. Elements beyond Kr have scalar-relativistic core potentials, and lighter ones no relativity.", "search": "The learned potential OrbMol-v2 searched each molecule's shapes, conformers and spins. It sought the path from random guesses with the bonds half made, and by drawing the free molecules together, and followed each saddle down on both sides. Isomers of one complex are taken to interconvert freely.", "structures": "The lowest few forms of each molecule and the lowest path's saddles were relaxed in ωB97X-D3(BJ), in def2-TZVP with def2-SVP on C and H. So were that path's intermediates, and the reactants' complex and the deepest one where the potential binds them by over 34 kJ/mol, in one whole spin. That functional also gave the harmonic vibrations (by finite differences), the dipoles, the Mayer bond orders and the Hirshfeld charges, whose free atoms are spherical, spin-restricted Hartree–Fock ones.", "energies": "Single points on those structures in def2-TZVPD, with no counterpoise correction. ωB97M-V is the main method, and each molecule has the spin that is lowest in it. Open shells are unrestricted, and so is a singlet saddle, pair's complex or molecule with a partly filled d shell, where ωB97X-D3(BJ) finds that lower. Those states were tested for stability only in that functional, from which the others start. The d⁰ molecules of Cr, Ru and Os were tested too, unless a doubt says otherwise, but are taken as open shells only where all four functionals prefer that by 8 kJ/mol or more, since exact exchange favours it. Other singlet molecules are restricted and untested. r²SCAN has no exact exchange, and usually puts barriers too low. Spin–orbit coupling is left out, but for the levels of free O, OH and halogen atoms, which are from separate first-order PBE0 runs in our DFT code.", "CCSD(T)": "On restricted Hartree–Fock orbitals with a frozen core, in def2-TZVPP, plus MP2's change on going to def2-QZVPP. It isn't extrapolated to a complete basis. Transition metals' outer s and p shells, and the d shells of Ga to Br and In to I, are correlated in these valence bases with no counterpoise correction, which overbinds their saddles and complexes (by up to 26 kJ/mol, or 39%, in a few tests in MP2).", "thermal_terms": "Ideal gases at 1 bar, of rigid rotors with unscaled harmonic vibrations, each in one conformer. The entropy of modes under about 100 cm⁻¹ is damped by Grimme's formula. All the methods share these terms.", "rates": "Transition-state theory from the free reactants over each saddle, with Eckart's tunnelling. That is in series with their meeting, as hard spheres 5 Å across, and with the products' parting, by detailed balance with such a meeting (or for a single product, with its falling apart at kT/h). They're forward rates, in the limit of high pressure, with any complex in a steady state. An error of 10 kJ/mol changes one eightfold at 300 °C. The shared entropies' error can be tenfold too, and isn't in the spread."}, "known_errors": ["Against measurements on small molecules, ωB97M-V missed three of our five marks. Its reaction enthalpies are off by 7 kJ/mol on average (8%) in 27 cases with no transition metal, which passed, and by 20 (24%) in 14 with one, which missed. Its 16 rates of abstraction are off threefold on average, which passed. Its 12 other rates are off twentyfold, and their changes between like cases by 106%, which missed. The worst are its only two of transition metals: Ti(NMe2)4 with NH3 is ten million times too slow, for no known reason, and Fe(CO)4 with H2, which changes spin, 20,000 times too fast. Its 20 activation energies are off by 7 kJ/mol (42%), which missed. In that order CCSD(T), which lacks that Ti case, is off by 6%, 16%, elevenfold, eightfold and 21%. Four more cases have no calculated rate. Nearly all the rates are of silanes and germanes, and none is of Mo, W, Ru, Rh or Ir, nor of an exchange between centres, a silylation, an addition to an oxo or a transfer of O.", "In 47 random cases with a rate, most of them small, a separate search from other random starts gave one over ten times higher in 1 (2%), by 300,000 times, and over ten times lower in 2.", "DFT refines only the potential's lowest saddle for a stage, unless that fails. "], "molecules": {"WF6": {"spin": "singlet", "reacting_bonds": ["W–F 1.84 Å, order 1.09"], "charges_e": ["W +0.99"], "dipole_D": 0.0, "symmetry_number": 24}, "GeH3": {"spin": "doublet", "dipole_D": 0.02, "symmetry_number": 3}, "WF5": {"spin": "doublet", "charges_e": ["W +0.94"], "dipole_D": 0.72, "symmetry_number": 2}, "GeH3F": {"spin": "singlet", "reacting_bonds": ["Ge–F 1.75 Å, order 0.92"], "charges_e": ["Ge +0.41"], "dipole_D": 2.18, "symmetry_number": 3}}, "reaction_enthalpy_at_298_K_kJ_mol": {"ωB97M-V": -39.0, "PW6B95-D3(BJ)": -34.4, "PBE0-D3(BJ)": -25.1, "r²SCAN-D4": 14.5, "CCSD(T)": -33.7, "range": "53.5 kJ/mol, 182% of their mean size", "signs": "differ"}, "of_which_zero_point_kJ_mol": 3.5, "reaction_entropy_at_298_K_J_mol_K": 44.4, "ωB97M-V_reaction_free_energy_at_1_bar_kJ_mol": {"100 °C": -55.2, "200 °C": -59.0, "300 °C": -62.6, "400 °C": -66.2}, "paths": [{"whole_spin": "doublet", "tries": 264, "path": "The lowest found. A lower one may exist.", "stages": [{"saddle_between": "the reactants' complex and the products' complex, by descents in DFT", "imaginary_mode_cm-1": "472i", "enthalpy_over_the_free_reactants_at_298_K_kJ_mol": {"ωB97M-V": 13.2, "PW6B95-D3(BJ)": -10.7, "PBE0-D3(BJ)": -4.5, "r²SCAN-D4": -6.7, "CCSD(T)": 22.2, "range": "32.9 kJ/mol, 287% of their mean size", "signs": "differ"}, "of_which_zero_point_kJ_mol": 0.6, "entropy_at_298_K_J_mol_K": -108.9, "parting": ["W–F 1.86 Å, order 0.95"], "forming": ["Ge–F 2.77 Å, order 0.07"], "other_bonds_between_the_two": ["W–Ge 3.82 Å, order 0.20"], "charge_on_the_first_reactants_atoms_e": -0.12, "spin_on_them": 0.31, "structure_Å": "W 0.00 0.00 0.00; F 1.08 -1.17 0.91; F 0.70 1.39 1.03; F -1.38 -0.28 1.19; F -1.00 1.24 -0.92; F 1.41 0.33 -1.17; F -0.65 -1.37 -1.06; Ge 2.81 2.57 -0.32; H 3.27 3.14 1.02; H 1.80 3.46 -1.05; H 3.96 2.10 -1.22"}], "lowest_complexes_found": [{"what": "the products' complex", "enthalpy_over_the_free_reactants_at_298_K_kJ_mol": {"ωB97M-V": -129.8, "PW6B95-D3(BJ)": -119.8, "PBE0-D3(BJ)": -103.9, "r²SCAN-D4": -71.8, "range": "58.0 kJ/mol, 55% of their mean size", "signs": "agree"}, "entropy_at_298_K_J_mol_K": -115.7, "parting": ["W–F 2.16 Å, order 0.31"], "forming": ["Ge–F 1.83 Å, order 0.63"], "charge_on_the_first_reactants_atoms_e": -0.38, "spin_on_them": 1.0}, {"what": "the reactants' complex", "enthalpy_over_the_free_reactants_at_298_K_kJ_mol": {"ωB97M-V": -0.8, "PW6B95-D3(BJ)": -3.4, "PBE0-D3(BJ)": -1.4, "r²SCAN-D4": -0.5, "range": "2.9 kJ/mol, of values near zero", "signs": "too near zero to tell"}, "entropy_at_298_K_J_mol_K": -84.0, "parting": ["W–F 1.84 Å, order 1.07"], "forming": ["Ge–F 3.42 Å, order 0.00"], "charge_on_the_first_reactants_atoms_e": 0.02, "spin_on_them": 0.01}]}], "rates": {"°C": [100, 200, 300, 400], "log10_rate_constant_cm3_per_molecule_and_s": {"ωB97M-V": [-14.0, -13.5, -13.2, -13.0], "PW6B95-D3(BJ)": [-10.7, -11.0, -11.1, -11.1], "PBE0-D3(BJ)": [-11.6, -11.6, -11.6, -11.6], "r²SCAN-D4": [-11.3, -11.4, -11.4, -11.4], "CCSD(T)": [-15.3, -14.5, -14.0, -13.7], "range": [4.6, 3.5, 2.9, 2.6]}, "ωB97M-V_log10_chance_per_collision": [-4.5, -4.0, -3.8, -3.5], "ωB97M-V_limited_at_300_°C_by": "a saddle", "ωB97M-V_tunnelling_factor_at_the_highest_saddle": [1.2, 1.1, 1.1, 1.0]}, "doubts": ["An open 5d shell has strong spin–orbit coupling, which is left out, and can move these energies by tens of kJ/mol."], "run_times": ["search over shapes, conformers and spins, with the learned potential OrbMol-v2, 4 runs (4 to 7 atoms): 11 to 21 s each on 4 vCPUs (Intel Xeon).", "ωB97X-D3(BJ) relaxations and vibrations, and single points in four functionals, in PySCF (7 atoms): 278 s on 8 vCPUs (AMD EPYC).", "ωB97X-D3(BJ) relaxations and vibrations, and single points in four functionals, in PySCF, 2 runs (4 to 5 atoms): 32 to 65 s each on 4 vCPUs (AMD EPYC, Intel Xeon).", "ωB97X-D3(BJ) relaxations and vibrations, and single points in four functionals, in PySCF (6 atoms): 508 s on 16 vCPUs (AMD EPYC).", "search for a reaction's path, with the learned potential OrbMol-v2, 2 runs (11 atoms): 178 to 361 s each on 16 vCPUs (AMD EPYC, Intel Xeon).", "ωB97X-D3(BJ) saddle search and vibrations, and single points in four functionals, in PySCF (11 atoms): 3,810 s on 8 vCPUs (AMD EPYC).", "ωB97X-D3(BJ) relaxation of a complex, its vibrations, and single points in four functionals, in PySCF, 2 runs (11 atoms): 1,461 to 1,707 s each on 8 vCPUs (AMD EPYC).", "CCSD(T) in a triple-zeta basis, and MP2 in that and a quadruple-zeta one, in PySCF (11 atoms): 16,487 s on 32 vCPUs (AMD EPYC).", "CCSD(T) in a triple-zeta basis, and MP2 in that and a quadruple-zeta one, in PySCF, 2 runs (6 to 7 atoms): 630 to 1,943 s each on 16 vCPUs (AMD EPYC, Intel Xeon).", "CCSD(T) in a triple-zeta basis, and MP2 in that and a quadruple-zeta one, in PySCF, 2 runs (4 to 5 atoms): 47 to 65 s each on 4 vCPUs (AMD EPYC, Intel Xeon)."]}